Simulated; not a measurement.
{"reaction": "SiH(N(CH3)2)3 + Br → SiH(N(CH2)(CH3))(N(CH3)2)2 + HBr", "what": "Abstraction in the gas: Br takes H from C.", "about": "One reaction of two uncharged molecules in the gas. The first is a precursor for atomic layer or chemical vapour deposition, a fragment of one or the product of its earlier exchanges, and the other a co-reactant, etchant, by-product or radical that it may meet. Such reactions run where doses overlap, and are only analogues of those on a surface. The reaction was listed by rule, so the same pair may react faster in another way, and its molecules may never have been made. Each is taken as a monomer, though some, such as BH3 and many of Al's, dimerise. Formulas show which atoms are joined, and no multiple bonds.", "method": {"program": "PySCF 2.15.1, in Gaussian basis sets with density fitting. Elements beyond Kr have scalar-relativistic core potentials, and lighter ones no relativity.", "search": "The learned potential OrbMol-v2 searched each molecule's shapes, conformers and spins. It sought the path from random guesses with the bonds half made, and by drawing the free molecules together, and followed each saddle down on both sides. Isomers of one complex are taken to interconvert freely.", "structures": "The lowest few forms of each molecule and the lowest path's saddles were relaxed in ωB97X-D3(BJ), in def2-TZVP with def2-SVP on C and H. So were that path's intermediates, and the reactants' complex and the deepest one where the potential binds them by over 34 kJ/mol, in one whole spin. That functional also gave the harmonic vibrations (by finite differences), the dipoles, the Mayer bond orders and the Hirshfeld charges, whose free atoms are spherical, spin-restricted Hartree–Fock ones.", "energies": "Single points on those structures in def2-TZVPD, with no counterpoise correction. ωB97M-V is the main method, and each molecule has the spin that is lowest in it. Open shells are unrestricted, and so is a singlet saddle, pair's complex or molecule with a partly filled d shell, where ωB97X-D3(BJ) finds that lower. Those states were tested for stability only in that functional, from which the others start. The d⁰ molecules of Cr, Ru and Os were tested too, unless a doubt says otherwise, but are taken as open shells only where all four functionals prefer that by 8 kJ/mol or more, since exact exchange favours it. Other singlet molecules are restricted and untested. r²SCAN has no exact exchange, and usually puts barriers too low. Spin–orbit coupling is left out, but for the levels of free O, OH and halogen atoms, which are from separate first-order PBE0 runs in our DFT code.", "thermal_terms": "Ideal gases at 1 bar, of rigid rotors with unscaled harmonic vibrations, each in one conformer. The entropy of modes under about 100 cm⁻¹ is damped by Grimme's formula. All the methods share these terms.", "rates": "Transition-state theory from the free reactants over each saddle, with Eckart's tunnelling. That is in series with their meeting, as hard spheres 5 Å across, and with the products' parting, by detailed balance with such a meeting (or for a single product, with its falling apart at kT/h). They're forward rates, in the limit of high pressure, with any complex in a steady state. An error of 10 kJ/mol changes one eightfold at 300 °C. The shared entropies' error can be tenfold too, and isn't in the spread."}, "known_errors": ["Against measurements on small molecules, ωB97M-V missed three of our five marks. Its reaction enthalpies are off by 7 kJ/mol on average (8%) in 27 cases with no transition metal, which passed, and by 20 (24%) in 14 with one, which missed. Its 16 rates of abstraction are off threefold on average, which passed. Its 12 other rates are off twentyfold, and their changes between like cases by 106%, which missed. The worst are its only two of transition metals: Ti(NMe2)4 with NH3 is ten million times too slow, for no known reason, and Fe(CO)4 with H2, which changes spin, 20,000 times too fast. Its 20 activation energies are off by 7 kJ/mol (42%), which missed. In that order CCSD(T), which lacks that Ti case, is off by 6%, 16%, elevenfold, eightfold and 21%. Four more cases have no calculated rate. Nearly all the rates are of silanes and germanes, and none is of Mo, W, Ru, Rh or Ir, nor of an exchange between centres, a silylation, an addition to an oxo or a transfer of O.", "In 47 random cases with a rate, most of them small, a separate search from other random starts gave one over ten times higher in 1 (2%), by 300,000 times, and over ten times lower in 2.", "DFT refines only the potential's lowest saddle for a stage, unless that fails. "], "molecules": {"SiH(N(CH3)2)3": {"spin": "singlet", "reacting_bonds": ["C–H 1.10 Å, order 0.95"], "charges_e": ["C -0.06"], "dipole_D": 1.03, "symmetry_number": 3}, "Br": {"spin": "doublet", "dipole_D": 0.0, "symmetry_number": 1}, "SiH(N(CH2)(CH3))(N(CH3)2)2": {"spin": "doublet", "dipole_D": 0.51, "symmetry_number": 1}, "HBr": {"spin": "singlet", "reacting_bonds": ["Br–H 1.42 Å, order 0.99"], "charges_e": ["Br -0.10"], "dipole_D": 0.95, "symmetry_number": 1}}, "reaction_enthalpy_at_298_K_kJ_mol": {"ωB97M-V": 20.3, "PW6B95-D3(BJ)": 11.8, "PBE0-D3(BJ)": 8.5, "r²SCAN-D4": -3.1, "range": "23.4 kJ/mol, 214% of their mean size", "signs": "differ"}, "of_which_zero_point_kJ_mol": -19.4, "reaction_entropy_at_298_K_J_mol_K": 36.5, "ωB97M-V_reaction_free_energy_at_1_bar_kJ_mol": {"100 °C": 6.6, "200 °C": 2.5, "300 °C": -1.7, "400 °C": -6.0}, "paths": [{"whole_spin": "doublet", "tries": 76, "path": "The lowest found. A lower one may exist.", "stages": [{"no_barrier": "On the potential the free products can fall together into the reactants' complex with no barrier. ωB97X-D3(BJ) single points at 18 places on that approach, from +4 to -65 kJ/mol over those molecules in their lowest spins, show none over 4 kJ/mol, though one between two of them wouldn't show, and that functional and basis tend to bind more than ωB97M-V does."}], "lowest_complexes_found": [{"what": "the reactants' complex", "enthalpy_over_the_free_reactants_at_298_K_kJ_mol": {"ωB97M-V": -50.0, "PW6B95-D3(BJ)": -64.4, "PBE0-D3(BJ)": -66.3, "r²SCAN-D4": -79.1, "range": "29.1 kJ/mol, 45% of their mean size", "signs": "agree"}, "entropy_at_298_K_J_mol_K": -120.0, "parting": ["C–H 1.10 Å, order 0.95"], "forming": ["Br–H 3.03 Å, order 0.00"], "other_bonds_between_the_two": ["N–Br 2.53 Å, order 0.41"], "charge_on_the_first_reactants_atoms_e": 0.22, "spin_on_them": 0.41}]}], "rates": {"no_saddle": "The methods enter only by the reaction's free energy, so their agreement says nothing of the rate's error.", "°C": [100, 200, 300, 400], "log10_rate_constant_cm3_per_molecule_and_s": {"ωB97M-V": [-10.5, -9.9, -9.7, -9.5], "PW6B95-D3(BJ)": [-9.7, -9.6, -9.5, -9.4], "PBE0-D3(BJ)": [-9.6, -9.5, -9.5, -9.4], "r²SCAN-D4": [-9.5, -9.5, -9.4, -9.4], "range": [1.0, 0.4, 0.3, 0.1]}, "ωB97M-V_log10_chance_per_collision": [-1.0, -0.5, -0.2, -0.1], "ωB97M-V_limited_at_300_°C_by": "the reactants' meeting, so this is only a ceiling, and the need to line up can make the real rate far lower"}, "run_times": ["search over shapes, conformers and spins, with the learned potential OrbMol-v2, 2 runs (28 to 29 atoms): 83 to 112 s each on 16 vCPUs (AMD EPYC).", "ωB97X-D3(BJ) relaxations and vibrations, and single points in four functionals, in PySCF, 2 runs (28 to 29 atoms): 1,733 to 2,959 s each on 16 vCPUs (AMD EPYC).", "ωB97X-D3(BJ) relaxations and vibrations, and single points in four functionals, in PySCF, 2 runs (1 to 2 atoms): 7 to 10 s each on 4 vCPUs (AMD EPYC).", "search over shapes, conformers and spins, with the learned potential OrbMol-v2 (2 atoms): 14 s on 4 vCPUs (AMD EPYC).", "search for a reaction's path, with the learned potential OrbMol-v2 (30 atoms): 733 s on 16 vCPUs (Intel Xeon).", "ωB97X-D3(BJ) single points along a path, in PySCF (30 atoms): 1,364 s on 16 vCPUs (AMD EPYC).", "ωB97X-D3(BJ) relaxation of a complex, its vibrations, and single points in four functionals, in PySCF (30 atoms): 4,658 s on 16 vCPUs (AMD EPYC)."]}